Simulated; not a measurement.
{"material": "Cmcm SnSe(010) on R-3m B₆O(10-11)", "family": "junctions of semiconductors and insulators", "design": {"substrate": "B6O", "film": "SnSe Cmcm", "fit": 1}, "method": "One abrupt interface between two stoichiometric slabs in vacuum, at 0 K, with the film strained to the substrate. Indices are on the axes of each space group's standard setting. Each crystal was relaxed beforehand in r²SCAN+rVV10 in VASP. The learned potential PET-MAD ranked its faces and endings, and with D3 chose the arrangement, and but for magnetic metals and some other magnets set the film's thinning and inner displacements and each slab's far face, which DFT holds as they are. r²SCAN+rVV10 in our DFT code (PAW, 480 eV, dipole correction) relaxed up to 6 Å on each side of the interface, and the same atoms of each slab alone, for up to three pairs of endings. The values are those of the pair with the highest work of separation less the cost of its two cuts, which is the potential's less what the bare slabs gain in DFT. Band edges are those of the unstrained bulk crystals in HSE06, plus any spin–orbit shift from r²SCAN in VASP, lined up by the atoms' potentials in each slab's middle, and followed to the interface along any field there.", "check_against_measurements": {"summary": "The valence offsets were compared with published measurements on 103 pairs, whatever face was measured, and the conduction offsets on 40, many of them derived from measured gaps. They were 0.91 and 0.93 eV off (root mean square). Half of the valence offsets were within 0.38 eV, but 19 missed by over 1 eV, and the worst by 3.9 eV. Sorted afterwards, those with a face that is said to be made neutral by a partly filled plane, or with a warning of a field, did no better than predicting no change, and those with a gap of over 6 eV were about 1.2 eV off. The work and the dipole are unchecked. About a fifth of the library was added after this comparison: most of its magnets, ordered alloys and semimetals, every crystal of over 24 atoms, and those with Pr, Nd or a noble gas.", "properties": {"valence offset": {"bar": "missed, with a mean error in a change of 0.92 eV, against a bar of 0.35 and 1.76 for predicting no change", "least_change_taken_as_resolved": "0.95 eV"}, "conduction offset": {"bar": "missed, with a mean error in a change of 0.70 eV, against a bar of 0.35 and 1.42 for predicting no change", "least_change_taken_as_resolved": "0.95 eV"}}}, "known_limit": "Our DFT code often warns that a k-mesh, which is shifted off Γ, lacks the crystal's symmetry. For 107 bulk crystals with that warning, the HSE06 gaps were within 0.1 eV of VASP's. Its effect on the slabs is untested.", "warnings": ["Nothing tests how far the two crystals would react in time, or whether this interface could be grown. Other faces, endings or oxygen contents can give very different values."], "caution": "Some of these results are doubtful; see the notes after them.", "substrate": {"formula": "B6O", "space_group": "R-3m", "lattice_lengths_A": [5.373, 5.373, 12.259], "face": "(10-11)", "cells_in_the_ending": 1, "outer_planes_before_relaxing": "B₂O, B₂ at 0.8 Å, B₄ at 1.6 Å, B₂ at 2.5 Å", "on_the_relaxed_bare_face": "each element's outermost atom lies at a depth of 0.0 Å for O and 0.3 Å for B", "hse06_gap_eV": 2.8, "r2scan_rvv10_gap_without_spin_orbit_coupling_eV": 2.11, "spin_orbit_coupling_included": false, "bare_ionisation_energy_eV": 6.79, "bare_electron_affinity_eV": 3.99}, "film": {"formula": "SnSe", "space_group": "Cmcm", "lattice_lengths_A": [4.255, 11.738, 4.228], "face": "(010)", "cells_in_the_ending": 1, "outer_planes_before_relaxing": "SnSe, SnSe at 2.8 Å", "on_the_relaxed_bare_face": "each element's outermost atom lies at a depth of 0.0 Å for Sn and 0.3 Å for Se", "note": "The lattice lengths are the unstrained crystal's, and the bare levels the strained film's.", "hse06_gap_eV": 0.49, "r2scan_rvv10_gap_without_spin_orbit_coupling_eV": 0.32, "spin_orbit_coupling_included": true, "bare_ionisation_energy_eV": 4.4, "bare_electron_affinity_eV": 3.91}, "fit": "4 cells of SnSe(010) on 3 of B₆O(10-11), with [100] along [10-1-2], in 70.5 Å² and 232 atoms; the film is strained by +2.7% and −4.7% in the plane and +0.7% along its normal", "values": {"valence_offset_eV": 0.81, "conduction_offset_eV": -1.51, "work_of_separation_J_per_m2": 1.85, "shortest_distance_across_A": 2.03, "interface_dipole_eV": -1.58, "alignment": "straddling (type I), with the lower conduction edge in SnSe and the higher valence edge in SnSe"}, "standard_errors": {}, "definitions": {"valence_offset_eV": "The film's valence edge less the substrate's.", "conduction_offset_eV": "The film's conduction edge less the substrate's.", "work_of_separation_J_per_m2": "The energy to part the interface into two relaxed slabs, with the film still strained.", "shortest_distance_across_A": "The shortest distance between an atom of the substrate and one of the film.", "interface_dipole_eV": "How far joining raises the film's levels against the substrate's, from where a common vacuum level puts them."}, "search": ["the learned potential PET-MAD, with D3's dispersion, relaxed 32 placings, and has a work of separation of 1.80 J/m² for this one", "B₆O ends, before relaxing and in one cell of its face, in B₂O, B₂ at 0.8 Å, B₄ at 1.6 Å, B₂ at 2.5 Å", "SnSe ends, before relaxing and in one cell of its face, in SnSe, SnSe at 2.8 Å"], "other_endings": [], "bonding": "shortest distance across 2.03 Å (Se–B, the film's atom first); contacts within 1.17 times their covalent radii and 0.7 Å of both atoms' shortest: Se–B 2.8 per nm² at 2.03–2.04 Å, Sn–B 5.7 per nm² at 2.26–2.34 Å", "structure": {"cell_A": [[7.448, 4.577, 0.0], [-7.944, 4.577, 0.0], [0.0, 0.0, 53.76]], "symbols": "O B B B B B B B B B B B B O O B B B B B B B B B B B B O O B B B B B B B B B B B B O O B B B B B B B B B B B B O O B B B B B B B B B B B B O O B B B B B B B B B B B B O O B B B B B B B B B B B B O O B B B B B B B B B B B B O O B B B B B B B B B B B B O O B B B B B B B B B B B B O O B B B B B B B B B B B B O O B B B B B B B B B B B B O Sn Se Se Sn Sn Se Se Sn Sn Se Se Sn Sn Se Se Sn Sn Se Se Sn Sn Se Se Sn Sn Se Se Sn Sn Se Se Sn Sn Se Se Sn Sn Se Se Sn Sn Se Se Sn Sn Se Se Sn Sn Se Se Sn Sn Se Se Sn Sn Se Se Sn Sn Se Se Sn", "substrate_atoms": 168, "positions_from_the_learned_potential_A": [[-2.16, 4.98, 7.17], [-5.2, 3.11, 7.48], [0.88, 6.84, 7.48], [-6.66, 3.96, 7.89], [2.34, 6.0, 7.89], [-4.14, 2.71, 8.78], [-5.08, 4.23, 8.78], [-0.17, 7.26, 8.79], [0.77, 5.73, 8.79], [2.29, 6.05, 9.66], [-6.64, 3.89, 9.66], [-5.14, 3.15, 10.18], [0.79, 6.79, 10.22], [-2.13, 4.99, 10.43], [-4.5, 3.54, 11.47], [0.05, 6.33, 11.66], [-1.49, 5.39, 11.71], [-1.47, 7.06, 12.24], [0.01, 4.65, 12.24], [0.98, 5.86, 13.11], [0.05, 7.38, 13.11], [2.67, 5.84, 13.13], [-6.66, 4.32, 13.13], [-0.02, 4.64, 13.99], [-1.49, 7.05, 13.99], [0.01, 6.31, 14.53], [-1.53, 5.36, 14.57], [-4.44, 3.58, 14.76], [0.63, 6.69, 15.82], [-2.27, 4.91, 16.01], [-3.81, 3.96, 16.06], [1.34, 5.63, 16.59], [0.01, 7.81, 16.59], [-6.47, 4.44, 17.46], [2.86, 5.95, 17.46], [-4.78, 4.41, 17.48], [-3.85, 2.9, 17.48], [-0.02, 7.79, 18.34], [1.32, 5.62, 18.34], [-2.31, 4.89, 18.88], [-3.85, 3.94, 18.92], [0.69, 6.73, 19.11], [-1.67, 5.28, 20.15], [-4.58, 3.48, 20.37], [1.33, 7.13, 20.4], [-6.09, 4.21, 20.93], [2.81, 6.39, 20.93], [-3.65, 3.0, 21.82], [-4.57, 4.52, 21.81], [0.33, 7.58, 21.79], [1.25, 6.05, 21.79], [2.8, 6.32, 22.68], [-6.13, 4.25, 22.68], [-4.65, 3.41, 23.22], [1.28, 7.13, 23.17], [-1.59, 5.35, 23.41], [-7.29, 4.98, 7.17], [-2.88, 7.69, 7.48], [-4.25, 6.84, 7.48], [3.6, 3.96, 7.89], [-2.79, 6.0, 7.89], [-1.83, 7.28, 8.78], [5.18, 4.23, 8.78], [2.65, 2.68, 8.79], [-4.36, 5.73, 8.79], [-2.84, 6.05, 9.66], [3.62, 3.89, 9.66], [-2.82, 7.72, 10.18], [3.6, 2.21, 10.22], [-7.26, 4.99, 10.43], [-2.18, 8.12, 11.47], [-5.09, 6.33, 11.66], [-6.62, 5.39, 11.71], [1.34, 2.48, 12.24], [-5.12, 4.65, 12.24], [-4.15, 5.86, 13.11], [2.86, 2.8, 13.11], [-2.47, 5.84, 13.13], [3.6, 4.32, 13.13], [-5.15, 4.64, 13.99], [1.32, 2.47, 13.99], [-5.12, 6.31, 14.53], [-6.66, 5.36, 14.57], [-2.12, 8.16, 14.76], [-4.5, 6.69, 15.82], [-7.4, 4.91, 16.01], [-1.49, 8.54, 16.06], [-3.79, 5.63, 16.59], [2.82, 3.23, 16.59], [3.79, 4.44, 17.46], [-2.27, 5.95, 17.46], [5.48, 4.41, 17.48], [-1.53, 7.47, 17.48], [2.8, 3.22, 18.34], [-3.81, 5.62, 18.34], [-7.44, 4.89, 18.88], [-1.53, 8.52, 18.92], [-4.44, 6.73, 19.11], [-6.8, 5.28, 20.16], [5.67, 3.5, 20.36], [-3.8, 7.12, 20.39], [4.15, 4.21, 20.92], [-2.3, 6.39, 20.92], [-1.34, 7.62, 21.79], [5.66, 4.55, 21.8], [3.15, 2.96, 21.78], [-3.84, 6.03, 21.79], [-2.27, 6.35, 22.67], [4.09, 4.22, 22.67], [5.6, 3.48, 23.19], [-3.8, 7.08, 23.16], [-6.71, 5.32, 23.41], [2.97, 4.98, 7.17], [-0.07, 3.11, 7.48], [-1.44, 2.27, 7.48], [-1.53, 3.96, 7.89], [0.03, 1.42, 7.89], [0.99, 2.71, 8.78], [0.05, 4.23, 8.78], [-2.48, 2.68, 8.79], [-1.55, 1.15, 8.79], [-0.02, 1.48, 9.66], [-1.51, 3.89, 9.66], [-0.01, 3.15, 10.18], [-1.53, 2.21, 10.22], [3.0, 4.99, 10.43], [0.63, 3.54, 11.47], [-2.27, 1.76, 11.66], [3.64, 5.39, 11.71], [-3.79, 2.48, 12.24], [5.14, 4.65, 12.24], [-1.34, 1.28, 13.11], [-2.27, 2.8, 13.11], [0.35, 1.26, 13.13], [-1.53, 4.32, 13.13], [5.11, 4.64, 13.99], [-3.81, 2.47, 13.99], [-2.31, 1.73, 14.53], [3.6, 5.36, 14.57], [0.69, 3.58, 14.76], [-1.69, 2.12, 15.82], [2.86, 4.91, 16.01], [1.32, 3.96, 16.06], [-0.98, 1.06, 16.59], [-2.31, 3.23, 16.59], [-1.34, 4.44, 17.46], [0.54, 1.38, 17.46], [0.35, 4.41, 17.48], [1.28, 2.9, 17.48], [-2.33, 3.22, 18.34], [-1.0, 1.04, 18.34], [2.82, 4.89, 18.88], [1.28, 3.94, 18.92], [-1.62, 2.16, 19.11], [3.44, 5.27, 20.17], [0.54, 3.48, 20.35], [-0.99, 2.54, 20.41], [-0.97, 4.21, 20.92], [0.51, 1.81, 20.93], [1.48, 3.02, 21.77], [0.55, 4.53, 21.77], [-1.96, 3.0, 21.83], [-1.03, 1.48, 21.83], [0.56, 1.78, 22.7], [-0.96, 4.28, 22.69], [0.57, 3.5, 23.19], [-0.92, 2.59, 23.19], [3.47, 5.28, 23.41], [-0.54, 0.42, 46.59], [0.5, 3.43, 46.27], [-0.34, 0.57, 43.87], [0.22, 3.27, 43.56], [1.64, 1.77, 40.64], [-1.27, 2.35, 40.37], [1.65, 1.78, 37.92], [-1.28, 2.35, 37.65], [-0.22, 0.63, 34.73], [0.59, 3.49, 34.46], [-0.22, 0.63, 32.01], [0.59, 3.49, 31.74], [2.08, 2.03, 28.82], [2.51, 4.75, 28.42], [1.25, 1.69, 26.26], [-1.66, 2.27, 25.27], [3.18, 2.71, 46.59], [4.22, 5.72, 46.27], [3.39, 2.85, 43.87], [3.94, 5.56, 43.56], [5.37, 4.06, 40.64], [2.45, 4.64, 40.37], [5.37, 4.07, 37.92], [2.45, 4.63, 37.65], [3.51, 2.92, 34.73], [4.31, 5.78, 34.46], [3.51, 2.92, 32.01], [4.31, 5.78, 31.74], [5.76, 3.86, 28.9], [-1.63, 1.94, 27.95], [5.98, 3.97, 25.1], [1.77, 4.19, 25.07], [-2.65, 3.86, 46.59], [-1.61, 6.86, 46.27], [-2.45, 4.0, 43.87], [-1.89, 6.71, 43.56], [-0.47, 5.2, 40.64], [-3.38, 5.78, 40.37], [-0.46, 5.21, 37.92], [-3.39, 5.78, 37.65], [-2.33, 4.06, 34.73], [-1.52, 6.93, 34.46], [-2.33, 4.07, 32.01], [-1.52, 6.92, 31.74], [-0.11, 5.25, 28.84], [0.34, 7.81, 27.89], [-0.7, 4.8, 26.22], [-4.3, 6.16, 25.2], [1.07, 6.15, 46.59], [-5.34, 4.58, 46.27], [1.28, 6.29, 43.87], [-5.61, 4.42, 43.56], [-4.19, 2.92, 40.64], [0.34, 8.07, 40.37], [-4.19, 2.92, 37.92], [0.34, 8.07, 37.65], [1.4, 6.35, 34.73], [-5.24, 4.64, 34.46], [1.4, 6.35, 32.01], [-5.25, 4.63, 31.74], [-4.0, 2.61, 29.09], [-3.4, 6.18, 27.75], [-4.1, 3.55, 25.17], [0.14, 7.08, 25.19]], "relaxed_positions_A": [[-2.16, 4.98, 7.17], [-5.2, 3.11, 7.48], [0.88, 6.84, 7.48], [-6.66, 3.96, 7.89], [2.34, 6.0, 7.89], [-4.14, 2.71, 8.78], [-5.08, 4.23, 8.78], [-0.17, 7.26, 8.79], [0.77, 5.73, 8.79], [2.29, 6.05, 9.66], [-6.64, 3.89, 9.66], [-5.14, 3.15, 10.18], [0.79, 6.79, 10.22], [-2.13, 4.99, 10.43], [-4.5, 3.54, 11.47], [0.05, 6.33, 11.66], [-1.49, 5.39, 11.71], [-1.47, 7.06, 12.24], [0.01, 4.65, 12.24], [0.98, 5.86, 13.11], [0.05, 7.38, 13.11], [2.67, 5.84, 13.13], [-6.66, 4.32, 13.13], [-0.02, 4.64, 13.99], [-1.49, 7.05, 13.99], [0.01, 6.31, 14.53], [-1.53, 5.36, 14.57], [-4.44, 3.58, 14.76], [0.63, 6.69, 15.82], [-2.27, 4.91, 16.01], [-3.81, 3.96, 16.06], [1.34, 5.63, 16.59], [0.01, 7.81, 16.59], [-6.47, 4.44, 17.46], [2.86, 5.95, 17.46], [-4.78, 4.41, 17.48], [-3.85, 2.9, 17.48], [-0.02, 7.79, 18.34], [1.32, 5.62, 18.34], [-2.31, 4.89, 18.88], [-3.85, 3.94, 18.92], [0.69, 6.73, 19.11], [-1.68, 5.28, 20.16], [-4.58, 3.48, 20.37], [1.32, 7.12, 20.4], [-6.1, 4.21, 20.94], [2.82, 6.38, 20.94], [-3.65, 3.0, 21.82], [-4.58, 4.52, 21.82], [0.34, 7.57, 21.8], [1.27, 6.05, 21.8], [2.82, 6.32, 22.69], [-6.14, 4.26, 22.7], [-4.64, 3.43, 23.23], [1.3, 7.12, 23.18], [-1.61, 5.33, 23.43], [-7.29, 4.98, 7.17], [-2.88, 7.69, 7.48], [-4.25, 6.84, 7.48], [3.6, 3.96, 7.89], [-2.79, 6.0, 7.89], [-1.83, 7.28, 8.78], [5.18, 4.23, 8.78], [2.65, 2.68, 8.79], [-4.36, 5.73, 8.79], [-2.84, 6.05, 9.66], [3.62, 3.89, 9.66], [-2.82, 7.72, 10.18], [3.6, 2.21, 10.22], [-7.26, 4.99, 10.43], [-2.18, 8.12, 11.47], [-5.09, 6.33, 11.66], [-6.62, 5.39, 11.71], [1.34, 2.48, 12.24], [-5.12, 4.65, 12.24], [-4.15, 5.86, 13.11], [2.86, 2.8, 13.11], [-2.47, 5.84, 13.13], [3.6, 4.32, 13.13], [-5.15, 4.64, 13.99], [1.32, 2.47, 13.99], [-5.12, 6.31, 14.53], [-6.66, 5.36, 14.57], [-2.12, 8.16, 14.76], [-4.5, 6.69, 15.82], [-7.4, 4.91, 16.01], [-1.49, 8.54, 16.06], [-3.79, 5.63, 16.59], [2.82, 3.23, 16.59], [3.79, 4.44, 17.46], [-2.27, 5.95, 17.46], [5.48, 4.41, 17.48], [-1.53, 7.47, 17.48], [2.8, 3.22, 18.34], [-3.81, 5.62, 18.34], [-7.44, 4.89, 18.88], [-1.53, 8.52, 18.92], [-4.44, 6.73, 19.11], [-6.81, 5.27, 20.16], [5.67, 3.49, 20.37], [-3.81, 7.11, 20.4], [4.15, 4.21, 20.94], [-2.3, 6.39, 20.93], [-1.34, 7.61, 21.81], [5.66, 4.54, 21.82], [3.16, 2.97, 21.8], [-3.84, 6.04, 21.81], [-2.28, 6.34, 22.69], [4.1, 4.24, 22.69], [5.6, 3.47, 23.22], [-3.81, 7.09, 23.18], [-6.73, 5.31, 23.43], [2.97, 4.98, 7.17], [-0.07, 3.11, 7.48], [-1.44, 2.27, 7.48], [-1.53, 3.96, 7.89], [0.03, 1.42, 7.89], [0.99, 2.71, 8.78], [0.05, 4.23, 8.78], [-2.48, 2.68, 8.79], [-1.55, 1.15, 8.79], [-0.02, 1.48, 9.66], [-1.51, 3.89, 9.66], [-0.01, 3.15, 10.18], [-1.53, 2.21, 10.22], [3.0, 4.99, 10.43], [0.63, 3.54, 11.47], [-2.27, 1.76, 11.66], [3.64, 5.39, 11.71], [-3.79, 2.48, 12.24], [5.14, 4.65, 12.24], [-1.34, 1.28, 13.11], [-2.27, 2.8, 13.11], [0.35, 1.26, 13.13], [-1.53, 4.32, 13.13], [5.11, 4.64, 13.99], [-3.81, 2.47, 13.99], [-2.31, 1.73, 14.53], [3.6, 5.36, 14.57], [0.69, 3.58, 14.76], [-1.69, 2.12, 15.82], [2.86, 4.91, 16.01], [1.32, 3.96, 16.06], [-0.98, 1.06, 16.59], [-2.31, 3.23, 16.59], [-1.34, 4.44, 17.46], [0.54, 1.38, 17.46], [0.35, 4.41, 17.48], [1.28, 2.9, 17.48], [-2.33, 3.22, 18.34], [-1.0, 1.04, 18.34], [2.82, 4.89, 18.88], [1.28, 3.94, 18.92], [-1.62, 2.16, 19.11], [3.44, 5.27, 20.17], [0.54, 3.48, 20.36], [-1.0, 2.54, 20.41], [-0.98, 4.21, 20.93], [0.5, 1.8, 20.94], [1.48, 3.01, 21.79], [0.55, 4.53, 21.78], [-1.96, 3.0, 21.84], [-1.03, 1.47, 21.84], [0.56, 1.77, 22.71], [-0.98, 4.28, 22.7], [0.56, 3.49, 23.22], [-0.93, 2.59, 23.19], [3.48, 5.29, 23.42], [-0.6, 0.41, 46.54], [0.44, 3.41, 46.23], [-0.39, 0.55, 43.83], [0.16, 3.26, 43.51], [1.59, 1.76, 40.59], [-1.33, 2.33, 40.32], [1.59, 1.76, 37.87], [-1.33, 2.33, 37.61], [-0.27, 0.61, 34.68], [0.53, 3.48, 34.41], [-0.27, 0.62, 31.97], [0.53, 3.47, 31.7], [2.03, 1.99, 28.83], [2.5, 4.69, 28.5], [1.25, 1.7, 26.27], [-1.64, 2.27, 25.31], [3.12, 2.7, 46.54], [4.16, 5.7, 46.23], [3.33, 2.84, 43.83], [3.89, 5.55, 43.51], [5.31, 4.04, 40.59], [2.4, 4.62, 40.32], [5.31, 4.05, 37.87], [2.39, 4.62, 37.61], [3.45, 2.9, 34.68], [4.26, 5.76, 34.41], [3.45, 2.9, 31.97], [4.25, 5.76, 31.7], [5.73, 3.87, 28.84], [-1.66, 1.98, 27.98], [6.01, 3.94, 25.15], [1.77, 4.23, 25.06], [-2.71, 3.84, 46.54], [-1.67, 6.85, 46.23], [-2.5, 3.98, 43.83], [-1.94, 6.69, 43.51], [-0.52, 5.19, 40.59], [-3.44, 5.76, 40.32], [-0.52, 5.19, 37.87], [-3.44, 5.76, 37.61], [-2.38, 4.04, 34.68], [-1.58, 6.91, 34.41], [-2.38, 4.05, 31.97], [-1.58, 6.91, 31.7], [-0.11, 5.26, 28.84], [0.4, 7.82, 27.92], [-0.72, 4.84, 26.24], [-4.26, 6.21, 25.28], [1.01, 6.13, 46.54], [-5.39, 4.56, 46.23], [1.22, 6.27, 43.83], [-5.67, 4.4, 43.51], [-4.25, 2.9, 40.59], [0.29, 8.05, 40.32], [-4.24, 2.9, 37.87], [0.28, 8.05, 37.61], [1.34, 6.33, 34.68], [-5.3, 4.62, 34.41], [1.34, 6.34, 31.97], [-5.3, 4.62, 31.7], [-4.08, 2.65, 28.98], [-3.43, 6.07, 27.85], [-4.1, 3.59, 25.19], [0.23, 7.11, 25.26]], "largest_force_eV_per_A": 0.021}, "notes_on_the_results": {"warnings": ["Alone, the slab of B₆O has states deep in its gap, as a face that isn't fully reconstructed does. Its bare levels, the dipole and the work may therefore be far from a real surface's, and so may the line-up where the crystals hardly bond.", "The joined cell has next to no gap in r²SCAN, so the offsets depend on how the states there are filled.", "The crystals have begun to react or mix, and the values include that. These atoms have lost at least half of their shortest bonds to their own crystal, and are bonded to the other: 1 Sn of SnSe (from Se to B)."]}, "run_times": ["structure search with the learned potential PET-MAD and D3 (232 atoms): 582 s on 16 vCPUs (AMD EPYC).", "r²SCAN+rVV10 potentials and edges of a bulk crystal in our DFT code, 2 runs (4 to 14 atoms): 4 to 6 s each on 16 vCPUs (AMD EPYC).", "HSE06 band edges of a bulk crystal in our DFT code, 2 runs (4 to 14 atoms): 8 to 9 s each on 16 vCPUs (AMD EPYC, Intel Xeon).", "r²SCAN+rVV10 relaxation of a slab in our DFT code, 3 runs (64 to 232 atoms): 79 to 440 s each on 16 vCPUs (Intel Xeon).", "r²SCAN+rVV10 single point of a slab in our DFT code, 3 runs (64 to 232 atoms): 89 to 884 s each on 16 vCPUs (Intel Xeon)."]}